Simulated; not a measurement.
{"formula": "Fr2KCuF6", "space_group": "Fm-3m", "property": "refractive index and optical absorption", "method": {"name": "r²SCAN by independent particles, moved to HSE06's gap, without excitons, local fields, phonons or spin–orbit coupling", "program": "dft", "known_error": "We have no test on magnets, and in our tests on 54 other crystals with direct gaps over 1.2 eV, it missed the refractive index measured below the gap by 3% on average."}, "notes": ["In a magnet one shift for all transitions is crude, and those within an ion's own shell, which colour many such crystals, are missing.", "The onsets share the error of HSE06's gap. In our tests on 44 magnetic insulators of 3d metals, HSE06 missed the measured gap, mostly an edge of absorption, by 0.7 eV on average, and was usually too wide.", "The remaining notes are on the crystal's structure and ground state.", "Nearly all the compounds of Fr from which the hull is built are copies of like elements' compounds, so a missing competing phase is likelier than usual.", "r²SCAN can choose the wrong magnetic order, or give one to a crystal that really has none."], "caution": "Some of these results are doubtful; see the notes after them.", "values": {"refractive_index_at_long_wavelengths": 1.6, "electronic_permittivity": 2.55, "refractive_index_at_589_nm": 1.62, "abbe_number": 37, "onset_of_direct_absorption_at_1_per_μm_eV": 4.26, "onset_above_band_gap_eV": 0.0, "onset_of_direct_absorption_at_10_per_μm_eV": 4.29, "direct_absorption_at_589_nm_per_μm": 0, "efficiency_of_an_ideal_solar_cell_0.5_μm_thick_by_direct_absorption_percent": 0.0}, "structure": {"cell": {"a": 9.057}, "sites": [["Fr", "8c", 0.25, 0.25, 0.25], ["K", "4a", 0, 0, 0], ["Cu", "4b", 0.5, 0.5, 0.5], ["F", "24e", 0.2894, 0, 0]], "relaxed_in": "r²SCAN", "starting_structure": "a guess, made by putting other elements into another crystal's structure, with its cell estimated from like compounds, by learned potentials and a fit to DFT's volumes"}, "ground_state": {"method": "r²SCAN", "program": "dft", "energy_above_hull_meV_per_atom": 0, "magnetic_order": "antiferromagnetic"}, "notes_on_the_results": {"notes": ["Every transition is moved up by 1.96 eV, which makes the least direct gap 4.26 eV, as in HSE06. That is also its band gap.", "The transition across r²SCAN's least direct gap is forbidden or nearly so: its Kane energy 2|p|²/m is under 0.01 eV. The first transition at that point whose mean Kane energy is 1 eV or more lies 2.20 eV higher. But absorption is strong just above that gap, so the transition across the least direct gap doesn't describe the edge.", "Up to 11 eV, the mean ε₂, smoothed by 0.1 eV, has peaks of 1.5 at 5.0 eV and 5.9 at 6.5 eV.", "The order of its spins splits polarisations that the given structure makes alike, so the spread of the onsets is unsure, and the birefringence may owe something to that order.", "The remaining notes are on the crystal's structure and ground state.", "Without a U, the gap in r²SCAN of a compound with moments on an open d shell can be several times too narrow."]}, "run_times": {"this_property": ["HSE06 single point with band energies (20 atoms, 16 k-points, bands at 1 k-point, spin-polarised): 26 s on 32 vCPUs (Intel Xeon).", "r²SCAN single point with independent-particle optics, 2 runs (20 atoms, 108 k-points, spin-polarised): 22 s (1 k-point for the optics, 32 empty bands) and 2.8 min (73 empty bands, k·p interpolation between the k-points) on 16 vCPUs.", "Together these used 65 vCPU-minutes."]}}